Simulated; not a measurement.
{"material": "amorphous Ge₃₁Ga₁₂Se₄₃.₃Te₁₃.₇", "family": "chalcogenide glasses", "design": {"Ge": 31, "As": 0, "Sb": 0, "Si": 0, "Ga": 12, "chalcogens": {"Se": 76, "Te": 24}}, "nominal_atomic_percent": {"Ge": 31, "Ga": 12, "Se": 43.32, "Te": 13.68}, "method": "One small cell of this glass, which a learned potential quenched from the melt. r²SCAN-D3 in the DFT code relaxed the atoms without spin, in a cell whose volume the potential had set, and HSE06 was run on the result. A gap lies between a cell's highest filled and lowest empty levels at Γ. The gap without tail states leaves about four orbitals per hundred atoms out of each band. The formation energy is from the elements' crystals, with no correction. The quench is many orders of magnitude faster than any real melt's, and the glass has no hydrogen or pores, so a deposited film may be denser or lighter. This composition may crystallise or unmix when it is really melted. In tests r²SCAN-D3 lowered the potential's resting cells by 20 to 75 meV/atom, so the potential's structures are approximate.", "check_against_measurements": "None of these values has been checked against measurements.", "atoms_in_the_cell": {"Ga": 10, "Ge": 25, "Se": 35, "Te": 11}, "shows_crystalline_order": false, "formation_energy_ev_per_atom": -0.211, "r2scan_gap_ev": 0.382, "r2scan_gap_without_tail_states_ev": 1.302, "hse06_gap_ev": 0.701, "hse06_gap_without_tail_states_ev": 1.715, "relaxation": {"converged": true, "steps": 15, "energy_change_ev": -1.675, "largest_force_left_ev_per_angstrom": 0.051}, "structure_from_the_learned_potential": {"cubic_cell_side_angstrom": 13.234, "positions_angstrom": {"Ga": [[12.326, 12.522, 2.887], [3.465, 2.364, 2.529], [1.64, 0.295, 8.937], [8.393, 6.127, 0.38], [10.878, 7.68, 7.46], [2.951, 8.16, 4.961], [5.708, 9.638, 5.163], [0.681, 4.961, 3.901], [12.467, 8.152, 4.063], [11.991, 5.533, 0.315]], "Ge": [[4.111, 4.493, 5.833], [6.122, 0.484, 4.65], [11.425, 1.853, 8.49], [6.029, 0.051, 2.188], [3.725, 8.068, 11.479], [9.509, 13.056, 5.156], [12.326, 11.351, 7.089], [10.647, 5.159, 9.424], [4.012, 3.552, 9.373], [6.822, 6.451, 3.834], [12.483, 5.062, 6.167], [4.572, 9.797, 9.221], [9.108, 12.317, 1.652], [2.804, 4.841, 0.1], [12.514, 12.607, 0.426], [4.764, 12.002, 8.056], [5.078, 7.405, 2.041], [6.493, 6.423, 11.035], [5.926, 2.75, 12.824], [5.416, 0.674, 9.499], [1.391, 10.357, 11.362], [11.547, 9.411, 0.567], [0.43, 1.479, 4.932], [6.89, 11.092, 11.739], [12.282, 2.709, 12.21]], "Se": [[11.238, 1.234, 3.937], [0.676, 1.019, 12.607], [6.349, 11.797, 6.178], [2.74, 4.784, 7.751], [10.814, 6.732, 5.205], [10.472, 13.092, 7.607], [4.147, 5.251, 11.157], [6.936, 11.134, 1.665], [3.04, 5.829, 4.086], [3.267, 1.442, 10.498], [4.527, 8.318, 6.803], [0.464, 2.302, 8.264], [6.078, 2.782, 8.55], [10.379, 7.016, 12.562], [0.821, 8.856, 5.661], [7.721, 4.43, 11.958], [12.741, 6.393, 8.32], [4.143, 9.537, 3.262], [0.184, 4.748, 11.678], [3.891, 0.379, 1.21], [10.581, 1.904, 10.723], [4.898, 4.13, 1.538], [6.699, 7.866, 0.157], [13.186, 6.648, 2.232], [2.66, 12.407, 7.085], [1.408, 8.125, 10.642], [1.038, 2.83, 2.707], [7.989, 1.749, 5.298], [9.012, 6.76, 8.653], [1.112, 12.513, 4.099], [0.744, 10.546, 0.46], [3.009, 7.346, 0.604], [7.18, 0.217, 11.008], [11.079, 3.396, 0.896], [10.434, 9.94, 7.678]], "Te": [[10.257, 3.658, 7.045], [10.265, 11.494, 12.507], [10.999, 10.234, 3.227], [13.065, 11.831, 9.833], [7.174, 9.684, 9.435], [8.688, 5.072, 2.67], [3.942, 11.087, 11.705], [7.861, 1.672, 1.237], [7.98, 8.625, 4.567], [3.926, 1.935, 5.128], [6.567, 5.152, 6.098]]}}, "structure_relaxed_by_dft": {"cubic_cell_side_angstrom": 13.234, "positions_angstrom": {"Ga": [[12.331, 12.399, 2.853], [3.449, 2.381, 2.582], [1.666, 0.477, 8.906], [8.161, 6.086, 0.703], [10.869, 7.594, 7.468], [2.879, 8.249, 4.866], [5.726, 9.682, 4.993], [0.871, 4.902, 3.996], [12.399, 8.127, 3.849], [11.729, 5.581, 0.479]], "Ge": [[4.544, 4.569, 6.054], [6.176, 0.615, 4.639], [11.409, 1.78, 8.407], [6.009, 0.125, 2.197], [3.758, 8.11, 11.512], [9.585, 12.905, 5.243], [12.448, 11.159, 7.285], [11.058, 4.926, 9.183], [4.025, 3.44, 9.497], [6.738, 6.641, 4.329], [12.48, 5.203, 5.942], [4.524, 9.681, 8.996], [9.037, 12.469, 1.558], [2.65, 4.712, 0.11], [12.48, 12.741, 0.395], [4.649, 11.949, 7.942], [4.951, 7.232, 1.977], [6.301, 6.814, 11.072], [6.038, 2.86, 12.65], [5.504, 0.52, 9.422], [1.573, 10.565, 11.218], [11.727, 9.422, 0.095], [0.543, 1.156, 4.894], [6.88, 10.775, 11.547], [11.993, 2.905, 12.168]], "Se": [[11.288, 1.033, 3.998], [0.444, 1.271, 12.519], [6.237, 11.883, 6.088], [2.848, 4.532, 7.758], [10.758, 6.783, 5.13], [10.48, 12.936, 7.679], [3.899, 5.111, 11.158], [6.88, 11.251, 1.658], [3.155, 5.807, 4.303], [3.353, 1.264, 10.527], [4.458, 8.458, 6.668], [0.426, 2.437, 8.364], [6.133, 2.731, 8.687], [10.154, 7.234, 13.101], [0.709, 8.832, 5.476], [7.703, 4.613, 12.049], [12.986, 6.352, 7.983], [4.105, 9.493, 3.142], [13.022, 5.0, 11.698], [3.785, 0.282, 1.504], [10.347, 2.133, 10.554], [4.786, 4.053, 1.444], [6.646, 7.955, 0.135], [0.044, 6.482, 2.291], [2.554, 12.518, 7.046], [1.447, 8.339, 10.559], [1.046, 2.823, 2.785], [8.112, 1.694, 5.36], [9.175, 6.467, 8.764], [1.205, 12.298, 3.845], [0.919, 10.972, 0.27], [2.864, 7.268, 0.466], [7.184, 13.175, 10.889], [10.855, 3.399, 0.943], [10.77, 9.736, 8.328]], "Te": [[10.518, 3.537, 6.669], [10.317, 11.671, 12.382], [11.017, 10.057, 2.696], [13.13, 12.043, 9.867], [7.125, 9.317, 9.335], [8.312, 4.996, 3.001], [4.113, 10.896, 12.006], [7.823, 1.755, 1.28], [8.111, 8.878, 4.715], [4.019, 2.032, 5.185], [6.883, 5.454, 6.804]]}}, "run_times": ["a learned potential's quench at 0.5 K/ps in LAMMPS, 4 melts to a run, 4 runs (399 to 401 atoms): 6,704 to 8,251 s each on 4 vCPUs (AMD EPYC).", "a learned potential's quench of 6 small cells in LAMMPS (81 atoms): 378 s on 4 vCPUs (AMD EPYC).", "r²SCAN-D3 relaxation, 6 runs (78 to 81 atoms): 51 to 301 s each on 16 vCPUs (AMD EPYC, Intel Xeon).", "r²SCAN-D3 single point, 6 runs (78 to 81 atoms): 9 to 19 s each on 16 vCPUs (AMD EPYC, Intel Xeon).", "HSE06 single point, 6 runs (78 to 81 atoms): 35 to 91 s each on 16 vCPUs (AMD EPYC, Intel Xeon)."]}